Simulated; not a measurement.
{"property": "nucleation of a metal on a surface: a small cluster", "metal": "Ru", "atoms": 2, "substrate": "β-Si₃N₄(0001) with 6.0 Si–H and 6.0 NH per nm²", "series": ["Ru clusters on β-Si₃N₄(0001) with 6.0 Si–H and 6.0 NH per nm², by the number of atoms", "Clusters of 2 atoms on β-Si₃N₄(0001) with 6.0 Si–H and 6.0 NH per nm², by the metal", "Clusters of 2 Ru atoms, by the substrate"], "slab": "The slab was cut from the bulk crystal, with five atomic planes. Its lowest layers are held at the bulk's places, and their cut bonds are capped with H. Its top was annealed with the learned potential PET-MAD-S 1.6, and r²SCAN+rVV10 then chose among several forms. Its cell has 141 atoms. The crystal's own narrow channels run straight through the slab, to its held back.", "method": "Plane-wave PAW DFT, with a dipole correction, a 2×2 k-mesh and 0.03 eV of Gaussian smearing, from which the energies are extrapolated to none. r²SCAN+rVV10 (cutoff 510 eV) chose the structures. PBEsol (510 eV) and rev-vdW-DF2 (510 eV) relaxed those again wherever they give a value, with no wider search. All are on r²SCAN+rVV10's lattice. HSE06+D3(BJ) (510 eV) gives single points on r²SCAN+rVV10's structures. In the DFT code each final energy had a search for lower electronic states with collinear spins, which doesn't try every magnetic order. There is no spin–orbit, zero-point or thermal term, and no vibrations were calculated. The free atom is in each method's lowest state, which needn't be the real atom's.", "search": "The learned potentials PET-MAD-S v1.6.0 and PET-OMat-S v1.0.0 (with D3) and a third one relaxed 430 random, grown and altered starts, and any that split or came within 4.3 Å of its periodic image was dropped. r²SCAN+rVV10 at 450 eV on a 1×1 k-mesh shifted off Γ began to relax 8 of their low structures, and went on with 2, of which 1 had the full settings. A potential also chose some of the relaxations' steps, but every structure here ends on DFT's own forces (at most 0.06 eV/Å, or 0.08 in the other relaxed methods).", "definitions": "On the learned potentials most of this metal's clusters break bonds of this surface, so flat and heaped ones aren't compared. The energies are of the lowest structure that was met by relaxing clusters onto the surface, and include any reaction, so the binding against free atoms is only a lower bound. A positive binding is a gain.", "known_errors": "This method missed our own marks against measurements. In r²SCAN+rVV10, dimers' binding on metals had a median error of 47% (0.09 eV; always guessing the measured median gives 34%), too strong in 6 of 14, with the right sign in 10 of 11 changes over 0.1 eV. Lone atoms' binding, nearly all on metals, had a median error of 26% (0.53 eV; always guessing the measured median gives 15%), too strong in 21 of 26, with the right sign in 48 of 62 changes over 0.1 eV. Whether the flat cluster of six is the lower gave the observed wetting in 50 of 59 pairs, and wrongly said 'wets' in 9 and 'does not wet' in 0, while guessing that metals alone are wetted gets 50. No nitride, silica or passivated face was among these. A search of twice the effort from another seed, on 5 random pairs of this sort, ended over 0.1 eV lower for 3 of 10 structures and as much higher for 1 (by at most 0.6 eV, or 4% of that one's binding against free atoms).", "doubts": ["Some of these results are doubtful; see the notes after them."], "energies_eV": {"energy per atom over the bulk metal": {"r²SCAN+rVV10": 3.06, "PBEsol": 3.09, "rev-vdW-DF2": 3.07}, "binding per atom, against free atoms": {"r²SCAN+rVV10": 3.61, "PBEsol": 4.67, "rev-vdW-DF2": 4.09, "HSE06+D3(BJ)": 3.26}}, "structures_in_r²SCAN+rVV10": {"surface_cell_ang": [[13.16, 0.0], [-6.58, 11.4]], "lowest": {"shape": "a line", "distances_between_neighbours_ang": [2.24], "each_atom's_nearest_in_the_slab_ang": ["H 1.62, N 2.28, Si 2.29", "H 1.63, N 2.26, Si 2.36"], "heights_over_the_clean_slab's_highest_atom_but_H_ang": [1.33, 1.48], "slab_bonds_parted": {"H–Si": 2}, "largest_move_of_a_slab_atom_but_H_ang": 0.26, "bader_charge_e": -0.01, "atoms'_Hirshfeld_moments_muB": [0.8, 1.1], "moment_of_the_cell_muB": 2.0, "highest_filled_and_lowest_empty_level_on_the_mesh_from_the_vacuum_eV": [-4.62, -3.4], "binding_within_the_cluster_lifted_off_and_frozen_eV": 2.83, "binding_of_that_frozen_cluster_to_the_slab_eV": 4.4, "distance_to_its_periodic_image_ang": 11.1, "atoms_from_its_middle_ang": ["Ru -0.90 -0.66 -0.08", "Ru 0.90 0.66 0.08"], "nearest_slab_atoms_ang": ["H -0.04 -1.06 1.23", "H 0.52 1.71 1.25", "N 1.68 -0.65 -1.60", "N -2.63 -0.91 -1.53", "Si 0.43 -1.90 -1.47", "Si 0.77 2.44 -1.46", "H -3.18 -1.55 -0.95", "H 2.56 -0.91 -1.16", "H -2.90 1.45 -0.39", "Si -3.39 0.69 -1.56", "N -0.45 -1.93 -3.01", "N 1.24 1.76 -3.03", "N -0.90 2.86 -1.63", "Si 2.02 0.24 -3.04", "H -1.39 2.98 -0.75", "Si -2.17 -1.81 -3.00"]}}, "states_in_HSE06+D3(BJ)": {"lowest": {"moment_of_the_cell_muB": 2.0, "highest_filled_and_lowest_empty_level_on_the_mesh_from_the_vacuum_eV": [-5.24, -3.0]}, "clean slab": {"band_edges_from_the_vacuum_on_a_3x3_mesh_through_Gamma_eV": [-5.73, -0.74]}}, "lone_adatom": {"in_r²SCAN+rVV10": {"each_atom's_nearest_in_the_slab_ang": ["H 1.62, Si 2.24, N 2.27"], "heights_over_the_clean_slab's_highest_atom_but_H_ang": [1.46], "slab_bonds_parted": {"H–Si": 1}, "largest_move_of_a_slab_atom_but_H_ang": 0.11, "bader_charge_e": -0.25, "atoms'_Hirshfeld_moments_muB": [1.9], "moment_of_the_cell_muB": 2.0, "highest_filled_and_lowest_empty_level_on_the_mesh_from_the_vacuum_eV": [-4.48, -2.84]}}, "free_atom's_unpaired_electrons": {"r²SCAN+rVV10": 4.0, "PBEsol": 4.0, "rev-vdW-DF2": 4.0, "HSE06+D3(BJ)": 4.0}, "bulk_metal_cohesive_energy_eV": {"r²SCAN+rVV10": 6.67, "PBEsol": 7.77, "rev-vdW-DF2": 7.16}, "clean_slab_in_r²SCAN+rVV10": {"band_edges_from_the_vacuum_on_a_3x3_mesh_through_Gamma_eV": [-5.17, -0.59]}, "notes_on_the_results": {"doubts": ["Where a surface reacts, a wider search often finds a lower lone adatom, and this one has had none. So no binding of a lone adatom, or against one, is given.", "On the learned potentials, bonds of the slab parted under 100% of the clusters of four that were let down on it. Such structures are many, so a lower one may well have been missed, for the lone adatom too."]}, "run_times": ["relaxations with a learned potential, and not DFT, 3 runs (142 to 143 atoms): 11 to 20 s each on one shared H100.", "search for a cluster's structures on the learned potential PET-MAD-S v1.6.0, 2 runs (142 to 143 atoms): 1,075 to 2,037 s each on 8 vCPUs (AMD EPYC).", "search for a cluster's structures on the learned potential PET-OMat-S v1.0.0, 2 runs (142 to 143 atoms): 454 to 1,174 s each on 8 vCPUs (AMD EPYC, Intel Xeon).", "r²SCAN+rVV10 points of a first look at a cluster, in the DFT code, 11 runs (142 to 143 atoms): 195 to 962 s each on 8 vCPUs (AMD EPYC 9755, Intel Xeon).", "r²SCAN+rVV10 points of a first look at a cluster (first steps chosen on PET-MAD-S v1.6.0, corrected to them), in the DFT code, 2 runs (142 to 143 atoms): 306 to 368 s each on 8 vCPUs (AMD EPYC 9755).", "r²SCAN+rVV10 points of a first look at a cluster (first steps chosen on PET-OMat-S v1.0.0, corrected to them), in the DFT code, 3 runs (142 to 143 atoms): 210 to 482 s each on 8 vCPUs (AMD EPYC 9755).", "r²SCAN+rVV10 points that relax a cluster (first steps chosen on PET-OMat-S v1.0.0, corrected to them), in the DFT code, 3 runs (142 to 143 atoms): 51 to 299 s each on 8 vCPUs (AMD EPYC 9755, Intel Xeon).", "r²SCAN+rVV10 points that relax a cluster, with the search for lower states (first steps chosen on PET-OMat-S v1.0.0, corrected to them), in the DFT code (143 atoms): 583 s on 16 vCPUs (Intel Xeon).", "PBEsol points that relax a cluster, with the search for lower states (first steps chosen on PET-OMat-S v1.0.0, corrected to them), in the DFT code (143 atoms): 331 s on 16 vCPUs (Intel Xeon 6975P-C).", "rev-vdW-DF2 points that relax a cluster, with the search for lower states (first steps chosen on PET-OMat-S v1.0.0, corrected to them), in the DFT code (143 atoms): 220 s on 16 vCPUs (Intel Xeon).", "HSE06+D3(BJ) single point of a cluster on its slab, with the search for lower states, in the DFT code, 2 runs (142 to 143 atoms): 2,555 to 4,983 s each on 32 vCPUs (AMD EPYC 9755, Intel Xeon).", "r²SCAN+rVV10 single points of a cluster lifted off its slab, with the search for lower states, in the DFT code (2 atoms): 239 s on 8 vCPUs (AMD EPYC 9755).", "r²SCAN+rVV10 relaxation of a clean slab (141 atoms): 201 s on 16 vCPUs (Intel Xeon).", "test of whether clusters break a slab's bonds, on the learned potential PET-MAD-S v1.6.0 (145 atoms): 356 s on 4 vCPUs (Intel Xeon).", "test of whether clusters break a slab's bonds, on the learned potential PET-OMat-S v1.0.0 (145 atoms): 246 s on 4 vCPUs (Intel Xeon).", "drawing of a cluster's random starts, 5 runs (142 to 144 atoms): 2 to 4 s each on 4 vCPUs (AMD EPYC, Intel Xeon).", "r²SCAN+rVV10 points that relax a cluster (first steps chosen on PET-MAD-S v1.6.0, corrected to them), in the DFT code (142 atoms): 48 s on 8 vCPUs (AMD EPYC 9755).", "r²SCAN+rVV10 points that relax a cluster, with the search for lower states, in the DFT code, 2 runs (142 atoms): 561 to 1,035 s each on 16 vCPUs (AMD EPYC, Intel Xeon).", "PBEsol relaxation of a clean slab, 2 runs (141 atoms): 36 to 165 s each on 16 vCPUs (Intel Xeon, Intel Xeon 6975P-C).", "PBEsol points that relax a cluster, with the search for lower states, in the DFT code (142 atoms): 665 s on 16 vCPUs (Intel Xeon).", "rev-vdW-DF2 relaxation of a clean slab, 2 runs (141 atoms): 58 to 179 s each on 16 vCPUs (Intel Xeon, Intel Xeon 6975P-C).", "rev-vdW-DF2 points that relax a cluster, with the search for lower states, in the DFT code (142 atoms): 364 s on 16 vCPUs (Intel Xeon).", "r²SCAN+rVV10 single point of a clean slab, with the search for lower states, in the DFT code (141 atoms): 161 s on 16 vCPUs (AMD EPYC).", "r²SCAN+rVV10 states of a free atom in the DFT code (1 atoms): 43 s on 8 vCPUs (AMD EPYC).", "r²SCAN+rVV10 relaxation of a bulk metal in the DFT code (2 atoms): 17 s on 8 vCPUs (AMD EPYC).", "r²SCAN+rVV10 single point of a clean slab, for its band edges, in the DFT code (141 atoms): 15 s on 32 vCPUs (AMD EPYC).", "PBEsol single point of a clean slab, with the search for lower states, in the DFT code (141 atoms): 140 s on 16 vCPUs (AMD EPYC 9755).", "PBEsol states of a free atom in the DFT code (1 atoms): 14 s on 8 vCPUs (AMD EPYC).", "PBEsol relaxation of a bulk metal in the DFT code (2 atoms): 10 s on 8 vCPUs (AMD EPYC).", "rev-vdW-DF2 single point of a clean slab, with the search for lower states, in the DFT code (141 atoms): 79 s on 16 vCPUs (AMD EPYC).", "rev-vdW-DF2 states of a free atom in the DFT code (1 atoms): 30 s on 8 vCPUs (AMD EPYC).", "rev-vdW-DF2 relaxation of a bulk metal in the DFT code (2 atoms): 11 s on 8 vCPUs (AMD EPYC).", "HSE06+D3(BJ) single point of a clean slab, with the search for lower states, in the DFT code (141 atoms): 1,801 s on 32 vCPUs (AMD EPYC 9755).", "HSE06+D3(BJ) states of a free atom in the DFT code (1 atoms): 48 s on 8 vCPUs (AMD EPYC).", "HSE06+D3(BJ) single point of a clean slab, for its band edges, in the DFT code (141 atoms): 171 s on 32 vCPUs (AMD EPYC 9755)."]}